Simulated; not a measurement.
{"property": "segregation of a dopant, solute or vacancy to a planar fault", "host": "ZnS", "host_structure": "zinc-blende", "fault": "intrinsic stacking fault on (1 1 1)", "guest": "a vacancy of S, neutral", "series": ["Guests on sites of S at the intrinsic stacking fault on (1 1 1) in zinc-blende ZnS"], "definition": "A segregation energy is that of the cell with the guest at a site, less that with it at the reference, 12.1 Å from the fault's middle. A negative one means that the fault binds the guest. The record is for this charge alone, which needn't be the stable one.", "method": "r²SCAN, with plane waves and PAW, in a fixed periodic cell of 192 sites, in which the faults lie 25 Å apart and the guest 13.2 Å from its images. The learned potential PET-MAD, which knows no charge, relaxed 18 starts, with the guest or its neighbours pushed off each site. r²SCAN relaxed every atom, from each ideal site, shaken and without symmetry. The plane waves faded out smoothly about a cutoff of 360 eV, with Gaussian smearing of 0.01 eV, and energies are taken to zero width. The k-mesh was 2×2×1, shifted off Γ. The DFT code's search for lower electronic states ran on each final structure, and included magnetic ones. HSE06 and PBEsol repeated the main sites as single points on r²SCAN's structures, at 300 and 300 eV. The structures were scaled by 0.994 for PBEsol, which brings the pure host to that functional's own volume. There is no spin–orbit coupling, and no vibration or temperature. Neighbours are listed out to 2.85 Å, or to 1.22 times the nearest one's distance if that is more. Each site was also relaxed from two starts with two of its neighbours drawn together, and from two with three.", "known_errors": "No segregation energy has been checked against a measurement. Wider or longer cells moved ten guests' energies by 0.003 eV (3%) on average, and at most by 0.019. A search with about three times the starts, and harder shakes, changed one of 32 cases drawn at random by over 0.01 eV: an interstitial H, by 0.08. None of those guests had a lone pair.", "doubts": ["Some of these results are doubtful; see the notes after them."], "segregation_energy_on_the_site_nearest_the_fault's_middle_eV": {"r2SCAN": -0.001, "HSE06": -0.007, "PBEsol": -0.001}, "agreement": "Every method is within 0.01 of zero.", "lowest_site_near_the_fault": {"height_ang": 2.73, "segregation_energy_eV": {"r2SCAN": -0.007, "HSE06": -0.014, "PBEsol": -0.009}}, "sites": [{"height_ang": -0.39, "segregation_energy_eV": {"r2SCAN": -0.001, "HSE06": -0.007, "PBEsol": -0.001}, "r2SCAN": {"without_the_guest": {"stacking": "hexagonal", "neighbours_ang": "4 Zn at 2.337", "bader_charge_e": -0.98}, "neighbours_ang": "1 Zn at 1.821, 2 Zn at 1.841, 1 Zn at 2.762", "gap_on_a_mesh_that_misses_the_band_edges_eV": 3.07}}, {"height_ang": 2.73, "segregation_energy_eV": {"r2SCAN": -0.007, "HSE06": -0.014, "PBEsol": -0.009}, "r2SCAN": {"without_the_guest": {"stacking": "hexagonal", "neighbours_ang": "4 Zn at 2.335", "bader_charge_e": -0.97}, "neighbours_ang": "2 Zn at 1.829, 1 Zn at 1.834, 1 Zn at 2.760", "gap_on_a_mesh_that_misses_the_band_edges_eV": 3.06}}, {"height_ang": -3.51, "segregation_energy_eV": {"r2SCAN": 0.012}, "r2SCAN": {"without_the_guest": {"stacking": "cubic", "neighbours_ang": "4 Zn at 2.336", "bader_charge_e": -0.97}, "neighbours_ang": "1 Zn at 1.820, 2 Zn at 1.845, 1 Zn at 2.746", "gap_on_a_mesh_that_misses_the_band_edges_eV": 3.05}}, {"height_ang": 5.84, "segregation_energy_eV": {"r2SCAN": 0.004}, "r2SCAN": {"without_the_guest": {"stacking": "cubic", "neighbours_ang": "4 Zn at 2.334", "bader_charge_e": -0.97}, "neighbours_ang": "3 Zn at 1.833, 1 Zn at 2.745", "gap_on_a_mesh_that_misses_the_band_edges_eV": 3.02}}, {"height_ang": -9.74, "segregation_energy_eV": {"r2SCAN": 0.0}, "r2SCAN": {"without_the_guest": {"stacking": "cubic", "neighbours_ang": "4 Zn at 2.334", "bader_charge_e": -0.97}, "neighbours_ang": "1 Zn at 1.827, 2 Zn at 1.835, 1 Zn at 2.745", "gap_on_a_mesh_that_misses_the_band_edges_eV": 3.0}}, {"height_ang": 12.07, "role": "the reference", "stands_at_eV": 0.0, "r2SCAN": {"without_the_guest": {"stacking": "cubic", "neighbours_ang": "4 Zn at 2.334", "bader_charge_e": -0.97}, "neighbours_ang": "1 Zn at 1.829, 2 Zn at 1.834, 1 Zn at 2.744", "gap_on_a_mesh_that_misses_the_band_edges_eV": 3.04}}], "relaxation_volume_at_the_reference_from_the_cell's_pressure_r2SCAN_ang3": -19.3, "clean_fault_r2SCAN": {"energy_mJ_per_m2": 12.4, "expansion_along_the_normal_ang": 0.019, "volume_for_each_site_ang3": 19.59}, "perfect_crystal_r2SCAN": {"space_group": "F-43m (216)", "unstrained_cell_to_which_the_indices_refer": {"a_ang": 5.39, "b_ang": 5.39, "c_ang": 5.39, "alpha": 90.0, "beta": 90.0, "gamma": 90.0}, "bulk_modulus_at_fixed_shape_and_sites_GPa": 79, "unstrained_gap_eV": 2.71}, "structures_r2SCAN": {"about": "The atoms are those nearest the guest, in Å from it, with z along the fault's normal.", "cell_ang": [[11.435, -6.602, 0.0], [0.0, 13.203, 0.0], [0.0, 0.0, 24.915]], "at_a_height_of_-0.39_ang": ["Zn 0.161 -0.093 -1.811", "Zn 1.584 0.769 0.538", "Zn 0.125 -1.757 0.538", "Zn -2.254 1.301 0.924", "S -1.762 1.017 -2.959", "S 1.840 1.068 2.967", "S -0.006 -2.128 2.967", "S 1.841 3.155 0.008", "S -1.812 -3.172 0.008", "S 1.889 1.048 -3.040", "S 0.036 -2.160 -3.040", "S 3.780 -0.017 -0.014", "S 1.904 -3.265 -0.014", "S -3.842 -0.018 -0.001", "S -1.906 3.336 -0.001", "S -1.927 1.112 3.157", "Zn 0.023 -0.014 3.904"], "at_the_reference": ["Zn 0.000 -0.147 -1.823", "Zn -1.460 -0.970 0.541", "Zn 1.460 -0.970 0.541", "Zn 0.000 2.590 0.904", "S -1.841 -1.054 2.957", "S 1.808 1.020 -2.990", "S 1.841 -1.054 2.958", "S -1.809 1.020 -2.990", "S 3.659 -0.022 0.012", "S -3.659 -0.022 0.012", "S -1.875 -3.265 -0.009", "S 1.875 -3.265 -0.009", "S 0.000 -2.200 -3.057", "S 0.000 2.221 3.134", "S 1.934 3.322 -0.008", "S -1.934 3.322 -0.008"]}, "notes_on_the_results": {"doubts": ["In these narrow cells the rebonded form of such a vacancy differs by up to 0.06 eV in r²SCAN between directions that are alike in the perfect crystal. By an estimate that shifts a site's energy by up to about 0.025 eV, which can be over 100% of it."]}, "run_times": ["r²SCAN relaxation of the perfect crystal, in the DFT code (2 atoms): 7 s on 8 vCPUs (AMD EPYC).", "r²SCAN relaxation of a fault, with single points of it and of the perfect crystal, in the DFT code (16 atoms): 29 s on 16 vCPUs (AMD EPYC).", "a search of a guest's sites and forms on the learned potential PET-MAD (192 atoms): 66 s on 16 vCPUs (Intel Xeon).", "r²SCAN runs of the wide cell without a guest, in the DFT code, 2 runs (192 atoms): 29 to 81 s each on 16 vCPUs (AMD EPYC, AMD EPYC 9755).", "r²SCAN relaxation and single point of a guest at one site, in the DFT code, 30 runs (191 atoms): 493 to 961 s each on 16 vCPUs (AMD EPYC 9755).", "HSE06 single points on r²SCAN's structures, in the DFT code (191 atoms): 48 s on one H100.", "PBEsol search for the perfect crystal's volume, in the DFT code (2 atoms): 4 s on 8 vCPUs (AMD EPYC).", "PBEsol single points on r²SCAN's structures, in the DFT code, 3 runs (191 atoms): 181 to 223 s each on 16 vCPUs (AMD EPYC 9755)."]}